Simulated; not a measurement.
{"formula": "Ba3AgBiO6", "space_group": "R-3c", "property": "surface energy and band edges", "of": {"face": "(1 0 -1 1)", "terminations": ["O, with BaAg at 0.19 Å beneath it as cut", "Ba, with O at 0.14 Å beneath it as cut"]}, "method": {"name": "r²SCAN on a slab", "program": "dft"}, "notes": ["The cut breaks 18.9 Ba–O (2.66 to 3.05 Å), 3.8 Ag–O (2.55 Å) and 1.9 Bi–O (2.13 Å) bonds per nm², for the two new faces together.", "The slab's two sides differ, so its energy and stress are their means, and any pair of numbers is in the order of the terminations.", "The slab is bare and stoichiometric. A learned potential (PET-OMat) chose its cut.", "The values leave out spin–orbit coupling.", "The remaining notes are on the crystal's structure and ground state.", "r²SCAN puts Cu's and Ag's filled d levels too high, so such a compound's gap is typically 0.8 to 1.5 eV too narrow, and can close."], "caution": "Some of these results are doubtful; see the notes after them.", "structure": {"cell": {"a": 10.37, "c": 12.42}, "sites": [["Ag", "6a", 0, 0, 0.25], ["Ba", "18e", 0.348, 0, 0.25], ["Bi", "6b", 0, 0, 0], ["O", "36f", 0.02, 0.1765, 0.4009]], "relaxed_in": "r²SCAN", "starting_structure": "a guess, made by putting other elements into another crystal's structure, and relaxing or resizing it with learned potentials", "slab": {"atoms": 66, "thickness_A": 21.8, "surface_cell": {"a": 7.28, "b": 7.28, "gamma": 90.8}}}, "values": {"mean_surface_energy_J_per_m2": null, "ionisation_energy_eV": null, "electron_affinity_eV": null}, "ground_state": {"method": "r²SCAN", "program": "dft", "energy_above_hull_meV_per_atom": 0, "magnetic_order": "none"}, "notes_on_the_results": {"notes": ["As cut, the slab has an electric field inside, from a polar cut or from charge that passes between its sides, and it wasn't relaxed. Another termination of this face needn't have one. Such a field tilts a slab's levels, and makes its energy depend on its thickness. So its figures are unreliable, and none is given as a value."], "on_the_method": {"known_error": "None applies, since it gives no value."}}, "run_times": {"this_property": ["The learned potential PET-OMat, first guess at the structure, which DFT may not use (22 atoms): 10 s on 4 vCPUs (AMD EPYC).", "The learned potential PET-OMat, screening and relaxations of candidate slabs, 3 runs (at most 128 atoms): from 1.7 min (1 face) to 4.8 min (12 faces) on 16 vCPUs, summing to 9.2 min.", "r²SCAN relaxation in a fixed cell, 6 runs (cell with vacuum): from 29 s (44 atoms, 6 k-points, 9 steps) to 4.1 min (132 atoms, 6 k-points, 8 steps) on 16 vCPUs, summing to 8.4 min.", "r²SCAN single point, 16 runs: from 14 s (44 atoms, 6 k-points, cell with vacuum) to 7.0 min (66 atoms, 48 k-points, cell with vacuum) on 16 vCPUs, summing to 23 min.", "r²SCAN single point, 5 runs: from 37 s (22 atoms, 36 k-points) to 94 s (22 atoms, 84 k-points) on 4 vCPUs (Intel Xeon), summing to 4.5 min.", "r²SCAN single point with band energies, 3 runs (cell with vacuum): from 34 s (66 atoms, 6 k-points, bands at 17 k-points) to 6.0 min (132 atoms, 6 k-points, bands at 17 k-points) on 16 vCPUs, summing to 9.4 min.", "r²SCAN single point with band energies, 2 runs (22 atoms, bands at 1 k-point): 17 s (3×3×3 k-mesh) and 20 s (32 k-points) on 4 vCPUs (Intel Xeon).", "HSE06 single point (22 atoms, 32 k-points): 30 s on 16 vCPUs (AMD EPYC).", "HSE06 single point, 2 runs (44 atoms, cell with vacuum): 92 s (6 k-points) and 3.0 min (4 k-points) on 16 vCPUs.", "Together these used 15 vCPU-hours.", "These runs were for 6 cuts of its faces together."]}}